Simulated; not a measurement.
{"property": "binding of a point defect to a dislocation", "host": "Mo", "host_structure": "bcc", "dislocation": "1/2⟨111⟩ screw dislocation", "burgers_vector": "1/2⟨111⟩, 2.71 Å long", "line": "⟨111⟩", "defect": "interstitial O", "series": ["Interstitials at the 1/2⟨111⟩ screw dislocation in Mo, by defect", "Interstitial O at the dislocations of Mo, by dislocation", "Interstitial O at the 1/2⟨111⟩ screw dislocation in bcc elements, by host"], "definition": "The defect's energy in the perfect crystal less that at its best place found at the core, each over the same cell without it, so that a positive value means attraction. The defect is defined by the atoms added and removed, and may take any shape.", "cell": "A periodic cell of 693 atoms, 8.1 Å long along the line, has two straight dislocations of opposite sign. Each lies 24 Å from the nearest other, and the cell was strained to cancel its mean normal stresses across the line, which leaves shear stresses of up to 0.2 GPa. One dislocation takes the defect.", "method": "Plane-wave PAW DFT in our DFT code, at 0 K, with no vibrations or spin–orbit coupling. Every run has a cutoff of 330 eV (the middle of its fade, and below the program's default for many elements) and Gaussian smearing of 0.25 eV. PBEsol relaxed the structures, at its own lattice. The values in r²SCAN and RPBE are single points on those, scaled to each one's own volume. Each supercell's energy follows our DFT code's search for lower electronic states, magnetic ones included. The reference is a perfect supercell of 216 atoms with the same length along the line. Forces are under 0.02 eV/Å, with the atoms over 11 Å across the line from the defect held, on a 1×1×2 k-mesh that is shifted by a quarter step. Half-shifted meshes of 2×2×6 and 3×3×8 in the two cells, run from the same moments with no new search, change PBEsol's binding by +0.05 eV, which is added to each method's value. They also decide between places within 0.08 eV.", "search": "At the core the learned potential PET-MAD made 82 relaxations, from unlike hollows and other places and from random leaps. DFT relaxed 2 structures: the lowest of those. The perfect crystal was searched likewise, with 2 in DFT.", "known_errors": "This kind of calculation narrowly missed its check against measurements. r²SCAN gave 9 of 13 bindings within a factor of 1.5 (median error 18%), while H in Al, N in Fe, O in Ta and Ag in Al were 36 to 70% too weak. Differences between like cases had 13 of 16 signs right, but a median error of 53%, where 50% was allowed. That covers only the hosts Al, Fe, Ni, Cu, Ag, Ta and W. In a test with embedded-atom potentials, this cell bound a vacancy 0% more strongly in W and 6% more strongly in Fe than a cell over twice as wide. In 5 DFT repeats, a line at least half as long again changed the binding by 0.015 eV (3%) on average. In 11 random cases, a search twice as wide and from another seed changed none by over 0.03 eV (3%). On nine bindings in Al, Cu, Mo and W, eight of them in smaller cells, r²SCAN in VASP differed by 0.012 eV (2%) on average, and by at most 0.035 eV (9%). On 27 in Al, Nb and Ta it differed by 0.029 eV (4%) on average, and most for Fe, whose moments differed too: by 0.12 eV (14%) in Ta, and by 0.23 eV in Nb, where our DFT code found no binding. In 58 tests of r²SCAN, PBEsol and RPBE on small cells, these settings gave forces within 0.5% of those at 600 eV with the default cores.", "binding_energy_eV": {"PBEsol": 1.75, "r²SCAN": 1.72, "RPBE": 1.6}, "agreement": "All find attraction. They span 0.15 eV, or 9% of their mean size.", "by_place": {"about": "PBEsol's binding at each unlike place that it relaxed, on the relaxations' mesh, plus the finer meshes' change of the best place's binding. So the other rows can be 0.1 eV off.", "columns": ["x from the core's middle (Å)", "y", "the clean site's volume (% over the crystal's)", "nearest atoms", "binding (eV)"], "rows": [[0.0, -1.4, 2.8, "6 Mo at 2.10–2.17 Å", 1.75], [-0.9, -2.0, 2.4, "5 Mo at 2.00–2.05 Å", 1.63]]}, "structures_in_PBEsol": {"about": "Of the main states. Atoms are given in Å from the guest, with z along the line, and at the core y normal to {110}. The crystal's nearest neighbours are 2.71 Å apart. An interstitial's clean site is the six nearest atoms of the clean cell. A Löwdin charge depends on its basis, and suits only a comparison of the two places.", "clean_core": {"atoms_unlike_the_crystal's_by_common_neighbour_analysis_in_2.71_ang_of_line": {"other": 3}}, "at_the_core": {"ang_from_the_core's_middle": 1.5, "clean_site's_Voronoi_volume_percent_over_the_crystal's": 2.8, "nearest_atoms": "6 Mo at 2.10–2.17 Å", "host_atoms_that_moved_over_0.3_bonds": 0, "Lowdin_charge_e": -0.58, "moment_added_to_the_cell_muB": 0.0, "atoms": ["O 0.00 0.00 0.00", "Mo 1.44 0.87 1.26", "Mo -1.44 0.87 -1.26", "Mo 0.06 -1.59 1.40", "Mo -0.06 -1.58 -1.41", "Mo 1.34 0.76 -1.54", "Mo -1.34 0.76 1.54", "Mo 2.64 -1.51 -0.07", "Mo -2.64 -1.51 0.06", "Mo 0.00 3.06 0.00", "Mo -1.31 -3.71 -0.57", "Mo 1.31 -3.71 0.57", "Mo 3.88 0.74 -0.67", "Mo -3.88 0.74 0.67", "Mo 2.60 3.02 0.51", "Mo 2.63 -1.49 2.65", "Mo -2.60 3.02 -0.51", "Mo -2.63 -1.48 -2.65", "Mo 0.01 3.03 -2.71", "Mo -0.01 3.03 2.71"]}, "in_the_perfect_crystal": {"nearest_atoms": "5 Mo at 1.93–2.22 Å", "host_atoms_that_moved_over_0.3_bonds": 0, "Lowdin_charge_e": -0.56, "moment_added_to_the_cell_muB": 0.0, "atoms": ["O 0.00 0.00 0.00", "Mo 1.00 -1.24 1.09", "Mo -0.58 1.47 -1.12", "Mo -1.78 -1.03 -0.01", "Mo -0.47 1.20 1.78", "Mo 0.81 -1.02 -1.80", "Mo 2.13 1.22 -0.01", "Mo -1.74 -1.03 2.72", "Mo -3.05 1.23 0.87", "Mo -1.76 -1.00 -2.74", "Mo -0.45 -3.26 -0.89", "Mo 2.10 1.19 2.70", "Mo 0.81 3.43 0.86", "Mo 2.09 1.21 -2.72", "Mo 3.39 -1.02 -0.89", "Mo -0.46 -3.26 1.83", "Mo -3.05 1.22 -1.85", "Mo -1.77 3.47 -0.04", "Mo 0.83 -1.03 3.66", "Mo 2.13 -3.27 0.02", "Mo -0.47 1.22 -3.69", "Mo 3.43 -1.04 1.84", "Mo 0.82 3.47 -1.87"]}}, "run_times": ["PBEsol relaxation of the host alone in the dipole's cell, with a search for lower electronic states, in our DFT code (693 atoms): 229 s on one H100.", "a search of a defect's sites and shapes, with the learned potential PET-MAD, 2 runs (216 to 693 atoms): 285 to 398 s each on 16 vCPUs (AMD EPYC, Intel Xeon).", "PBEsol relaxation of the defect in the dipole's cell, with a search for lower electronic states, in our DFT code, 2 runs (694 atoms): 214 to 229 s each on one H200.", "PBEsol single point of the host alone in the dipole's cell, on a finer mesh, in our DFT code (693 atoms): 78 s on one H200.", "PBEsol single point of the defect in the dipole's cell, on a finer mesh, in our DFT code (694 atoms): 94 s on one H200.", "r²SCAN single point of the defect in the dipole's cell, with a search for lower electronic states, in our DFT code (694 atoms): 347 s on one H200.", "r²SCAN single point of the host alone in the dipole's cell, with a search for lower electronic states, in our DFT code (693 atoms): 332 s on one H200.", "RPBE single point of the defect in the dipole's cell, with a search for lower electronic states, in our DFT code (694 atoms): 191 s on one H100.", "RPBE single point of the host alone in the dipole's cell, with a search for lower electronic states, in our DFT code (693 atoms): 180 s on one H200.", "PBEsol relaxation of the host alone in the perfect supercell, with a search for lower electronic states, in our DFT code (216 atoms): 694 s on 16 vCPUs (AMD EPYC).", "PBEsol relaxation of the defect in the perfect supercell, with a search for lower electronic states, in our DFT code, 2 runs (217 atoms): 719 to 898 s each on 16 vCPUs (AMD EPYC).", "PBEsol single point of the host alone in the perfect supercell, on a finer mesh, in our DFT code (216 atoms): 24 s on one H100.", "PBEsol single point of the defect in the perfect supercell, on a finer mesh, in our DFT code, 2 runs (217 atoms): 26 to 27 s each on one H100.", "r²SCAN single point of the defect in the perfect supercell, with a search for lower electronic states, in our DFT code (217 atoms): 1,206 s on 16 vCPUs (AMD EPYC).", "r²SCAN single point of the host alone in the perfect supercell, with a search for lower electronic states, in our DFT code (216 atoms): 1,395 s on 16 vCPUs (AMD EPYC).", "RPBE single point of the defect in the perfect supercell, with a search for lower electronic states, in our DFT code (217 atoms): 750 s on 16 vCPUs (AMD EPYC).", "RPBE single point of the host alone in the perfect supercell, with a search for lower electronic states, in our DFT code (216 atoms): 748 s on 16 vCPUs (AMD EPYC)."]}